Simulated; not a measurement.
{"series": "Diffusion of H along the (11-22)[1-100] symmetric tilt boundary of metals", "what_changes": "the host", "about": "These values are gathered from the members' own records, and the series may have further members that aren't given here. A pair of members is compared in the methods that have both. The methods disagree on it if two put it in opposite orders, each by more than any stated margin, and it's otherwise too close to tell if one is within that margin. Signs are counted likewise. A percentage is null where the mean size is within the margin. Agreement between methods doesn't show that they're right.", "quantities": [{"quantity": "activation energy in the easiest direction, in eV", "methods_and_checks": [{"for": ["Co (hcp)"], "about": "Each activation energy counts from the lowest state in its own cell, so a boundary that binds the mover can have a higher one than the crystal and still carry more. H, B, C, N and O were made to travel only as interstitials. This sort missed its lab check, of activation energies in metals. Differences between guests in one metal were off by 0.41 eV, or 148% of their measured size. Differences between metals' self-diffusion were off by 0.50 eV, or 54% of their measured size. Most guests' measurements are of the triple product, which includes segregation, and were compared with the route's top over the guest in the perfect crystal. The median of three of our higher-energy boundaries stood for a polycrystal. Each was taken in its easiest direction, though a real polycrystal needs the harder ones too."}, {"for": ["Ru (hcp)"], "about": "r²SCAN forms and saddles in the DFT code, from a learned potential's search, with the other methods as single points on those structures, scaled to their own lattices. They're at 0 K, with one defect in a small periodic cell. Each activation energy counts from the lowest state in its own cell, so a boundary that binds the mover can have a higher one than the crystal and still carry more. H, B, C, N and O were made to travel only as interstitials. This sort missed its lab check, of activation energies in metals. Differences between guests in one metal were off by 0.41 eV, or 148% of their measured size. Differences between metals' self-diffusion were off by 0.50 eV, or 54% of their measured size. Most guests' measurements are of the triple product, which includes segregation, and were compared with the route's top over the guest in the perfect crystal. The median of three of our higher-energy boundaries stood for a polycrystal. Each was taken in its easiest direction, though a real polycrystal needs the harder ones too."}], "members": [{"member": "Co (hcp)"}, {"member": "Ru (hcp)", "r²SCAN": 0.45, "PBEsol": 0.56, "RPBE": 0.44}]}, {"quantity": "segregation energy of the lowest state, in eV (negative where it's bound)", "methods_and_checks": [{"for": ["Co (hcp)"], "about": "Each activation energy counts from the lowest state in its own cell, so a boundary that binds the mover can have a higher one than the crystal and still carry more. H, B, C, N and O were made to travel only as interstitials. This sort missed its lab check, of activation energies in metals. Differences between guests in one metal were off by 0.41 eV, or 148% of their measured size. Differences between metals' self-diffusion were off by 0.50 eV, or 54% of their measured size. Most guests' measurements are of the triple product, which includes segregation, and were compared with the route's top over the guest in the perfect crystal. The median of three of our higher-energy boundaries stood for a polycrystal. Each was taken in its easiest direction, though a real polycrystal needs the harder ones too."}, {"for": ["Ru (hcp)"], "about": "r²SCAN forms and saddles in the DFT code, from a learned potential's search, with the other methods as single points on those structures, scaled to their own lattices. They're at 0 K, with one defect in a small periodic cell. Each activation energy counts from the lowest state in its own cell, so a boundary that binds the mover can have a higher one than the crystal and still carry more. H, B, C, N and O were made to travel only as interstitials. This sort missed its lab check, of activation energies in metals. Differences between guests in one metal were off by 0.41 eV, or 148% of their measured size. Differences between metals' self-diffusion were off by 0.50 eV, or 54% of their measured size. Most guests' measurements are of the triple product, which includes segregation, and were compared with the route's top over the guest in the perfect crystal. The median of three of our higher-energy boundaries stood for a polycrystal. Each was taken in its easiest direction, though a real polycrystal needs the harder ones too."}], "members": [{"member": "Co (hcp)"}, {"member": "Ru (hcp)", "r²SCAN": -0.1, "PBEsol": -0.13, "RPBE": -0.1}]}, {"quantity": "activation energy in the easiest direction less the perfect crystal's, in eV", "methods_and_checks": [{"for": ["Co (hcp)"], "about": "Each activation energy counts from the lowest state in its own cell, so a boundary that binds the mover can have a higher one than the crystal and still carry more. H, B, C, N and O were made to travel only as interstitials. This sort missed its lab check, of activation energies in metals. Differences between guests in one metal were off by 0.41 eV, or 148% of their measured size. Differences between metals' self-diffusion were off by 0.50 eV, or 54% of their measured size. Most guests' measurements are of the triple product, which includes segregation, and were compared with the route's top over the guest in the perfect crystal. The median of three of our higher-energy boundaries stood for a polycrystal. Each was taken in its easiest direction, though a real polycrystal needs the harder ones too."}, {"for": ["Ru (hcp)"], "about": "r²SCAN forms and saddles in the DFT code, from a learned potential's search, with the other methods as single points on those structures, scaled to their own lattices. They're at 0 K, with one defect in a small periodic cell. Each activation energy counts from the lowest state in its own cell, so a boundary that binds the mover can have a higher one than the crystal and still carry more. H, B, C, N and O were made to travel only as interstitials. This sort missed its lab check, of activation energies in metals. Differences between guests in one metal were off by 0.41 eV, or 148% of their measured size. Differences between metals' self-diffusion were off by 0.50 eV, or 54% of their measured size. Most guests' measurements are of the triple product, which includes segregation, and were compared with the route's top over the guest in the perfect crystal. The median of three of our higher-energy boundaries stood for a polycrystal. Each was taken in its easiest direction, though a real polycrystal needs the harder ones too."}], "members": [{"member": "Co (hcp)"}, {"member": "Ru (hcp)", "r²SCAN": -0.07, "PBEsol": -0.02, "RPBE": -0.06}]}, {"quantity": "activation energy of that mover's dilute flux in the easiest direction less the perfect crystal's, in eV (with the segregation energy counted)", "methods_and_checks": [{"for": ["Co (hcp)"], "about": "Each activation energy counts from the lowest state in its own cell, so a boundary that binds the mover can have a higher one than the crystal and still carry more. H, B, C, N and O were made to travel only as interstitials. This sort missed its lab check, of activation energies in metals. Differences between guests in one metal were off by 0.41 eV, or 148% of their measured size. Differences between metals' self-diffusion were off by 0.50 eV, or 54% of their measured size. Most guests' measurements are of the triple product, which includes segregation, and were compared with the route's top over the guest in the perfect crystal. The median of three of our higher-energy boundaries stood for a polycrystal. Each was taken in its easiest direction, though a real polycrystal needs the harder ones too."}, {"for": ["Ru (hcp)"], "about": "r²SCAN forms and saddles in the DFT code, from a learned potential's search, with the other methods as single points on those structures, scaled to their own lattices. They're at 0 K, with one defect in a small periodic cell. Each activation energy counts from the lowest state in its own cell, so a boundary that binds the mover can have a higher one than the crystal and still carry more. H, B, C, N and O were made to travel only as interstitials. This sort missed its lab check, of activation energies in metals. Differences between guests in one metal were off by 0.41 eV, or 148% of their measured size. Differences between metals' self-diffusion were off by 0.50 eV, or 54% of their measured size. Most guests' measurements are of the triple product, which includes segregation, and were compared with the route's top over the guest in the perfect crystal. The median of three of our higher-energy boundaries stood for a polycrystal. Each was taken in its easiest direction, though a real polycrystal needs the harder ones too."}], "members": [{"member": "Co (hcp)"}, {"member": "Ru (hcp)", "r²SCAN": -0.17, "PBEsol": -0.15, "RPBE": -0.15}]}]}